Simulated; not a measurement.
{"formula": "Ti5VSe10", "space_group": "P-1", "property": "Bader charges", "method": {"name": "r²SCAN, with Bader's analysis of the density", "program": "our DFT code", "known_error": "In our tests on over 100 crystals, our DFT code's and VASP's mean charges of an element differed by 0.01 e in the median, and by about 0.3 e at most, in perchlorates, where our DFT code's match a calculation with all the electrons."}, "notes": ["Sites are numbered by element in the order of the structure's list, and are given only where an element's atoms differ by 0.05 e or more.", "A Bader charge is not an oxidation state: in a salt it's usually smaller, and in an alloy it also counts how the atoms share the space.", "Our own script averages the atoms' charges, and gives any maximum of the density on a bond between two like atoms of a non-metal or metalloid to those atoms.", "Electrons between the atoms, as in an electride, count as an atom's unless the density has a maximum there.", "The remaining notes are on the crystal's structure and ground state.", "Without a U, r²SCAN can turn an insulating sulfide or selenide with moments into a metal, as r²SCAN did GaV₄S₈ in our tests, though most such metals had no gap in HSE06 either.", "r²SCAN can give a metal moments that are too large, or that the real one lacks, and can choose the wrong order."], "caution": "The crystal's structure or ground state is in some doubt; see the notes after the results.", "structure": {"cell": {"a": 6.226, "b": 7.136, "c": 8.703, "alpha": 107.51, "beta": 110.47, "gamma": 90.36}, "sites": [["Ti", "1a", 0, 0, 0], ["Ti", "2i", 0.1817, 0.39, 0.3916], ["Ti", "2i", 0.4068, 0.7978, 0.7897], ["V", "1e", 0.5, 0.5, 0], ["Se", "2i", 0.0868, 0.7482, 0.5001], ["Se", "2i", 0.1213, 0.6517, 0.902], ["Se", "2i", 0.2862, 0.148, 0.8997], ["Se", "2i", 0.3119, 0.0518, 0.3014], ["Se", "2i", 0.4834, 0.5486, 0.304]], "relaxed_in": "r²SCAN", "starting_structure": "a guess, made by putting other elements into another crystal's structure, and relaxing or resizing it with learned potentials"}, "values": {"mean_charges_e": {"Ti": 1.67, "V": 1.29, "Se": -0.96}, "charges_of_unlike_sites_e": {"Se1": -0.89, "Se2": -1.01, "Se3": -1.01, "Se4": -0.89, "Se5": -1.0}, "mean_basin_volumes_Å3": {"Ti": 9.8, "V": 11.3, "Se": 28.2}}, "ground_state": {"method": "r²SCAN", "program": "our DFT code", "energy_above_hull_meV_per_atom": 2, "magnetic_order": "antiferromagnetic", "kind_of_order_is_decided_in_this_method": false}, "notes_on_the_results": {"notes": ["The remaining notes are on the crystal's structure and ground state.", "The magnetic order is undecided, since the lowest states are too close to rank with confidence."]}, "run_times": {"this_property": ["Our DFT code, r²SCAN single point with Bader charges (32 atoms, 320 k-points, spin-polarised): 5.1 min on 32 vCPUs (AMD EPYC)."]}}